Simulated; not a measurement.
{"material": "P-4m2 AlGaAs₂(100) [zincblende (110)] on Amm2 BaTiO₃(010)", "family": "junctions of semiconductors and insulators", "design": {"substrate": "BaTiO3 Amm2", "film": "AlGaAs2", "fit": 1}, "method": "One abrupt interface between two stoichiometric slabs in vacuum, at 0 K, with the film strained to the substrate. Indices are on the axes of each space group's standard setting. Each crystal was relaxed beforehand in r²SCAN+rVV10 in VASP. The learned potential PET-MAD ranked its faces and endings, and with D3 chose the arrangement, and but for magnetic metals and some other magnets set the film's thinning and inner displacements and each slab's far face, which DFT holds as they are. r²SCAN+rVV10 in our DFT code (PAW, 480 eV, dipole correction) relaxed up to 6 Å on each side of the interface, and the same atoms of each slab alone, for up to three pairs of endings. The values are those of the pair with the highest work of separation less the cost of its two cuts, which is the potential's less what the bare slabs gain in DFT. Band edges are those of the unstrained bulk crystals in HSE06, plus any spin–orbit shift from r²SCAN in VASP, lined up by the atoms' potentials in each slab's middle, and followed to the interface along any field there.", "check_against_measurements": {"summary": "The valence offsets were compared with published measurements on 103 pairs, whatever face was measured, and the conduction offsets on 40, many of them derived from measured gaps. They were 0.91 and 0.93 eV off (root mean square). Half of the valence offsets were within 0.38 eV, but 19 missed by over 1 eV, and the worst by 3.9 eV. Sorted afterwards, those with a face that is said to be made neutral by a partly filled plane, or with a warning of a field, did no better than predicting no change, and those with a gap of over 6 eV were about 1.2 eV off. The work and the dipole are unchecked. About a fifth of the library was added after this comparison: most of its magnets, ordered alloys and semimetals, every crystal of over 24 atoms, and those with Pr, Nd or a noble gas.", "properties": {"valence offset": {"bar": "missed, with a mean error in a change of 0.92 eV, against a bar of 0.35 and 1.76 for predicting no change", "least_change_taken_as_resolved": "0.95 eV"}, "conduction offset": {"bar": "missed, with a mean error in a change of 0.70 eV, against a bar of 0.35 and 1.42 for predicting no change", "least_change_taken_as_resolved": "0.95 eV"}}}, "warnings": ["Under this face, AlGaAs₂'s ordered cell has planes with unlike shares of Ga and Al, where a random alloy's are alike. So its bare levels and the values belong to this ordering and ending, and needn't be the alloy's.", "AlGaAs₂ is a small ordered cell, which stands for a crystal whose mixed atoms are usually disordered. Its gap and band edges may differ from a random one's by a few tenths of an eV.", "Nothing tests how far the two crystals would react in time, or whether this interface could be grown. Other faces, endings or oxygen contents can give very different values."], "caution": "Some of these results are doubtful; see the notes after them.", "substrate": {"formula": "BaTiO3", "space_group": "Amm2", "lattice_lengths_A": [3.972, 5.668, 5.683], "face": "(010)", "cells_in_the_ending": 1, "outer_planes_before_relaxing": "O, BaTiO at 1.4 Å, O₂ at 2.8 Å (the cut goes through a plane of O₂, and leaves it partly filled, with O)", "on_the_relaxed_bare_face": "each element's outermost atom lies at a depth of 0.0 Å for O, 1.1 Å for Ba and 1.2 Å for Ti", "hse06_gap_eV": 3.52, "r2scan_rvv10_gap_without_spin_orbit_coupling_eV": 2.44, "spin_orbit_coupling_included": true, "bare_ionisation_energy_eV": 6.99, "bare_electron_affinity_eV": 3.48}, "film": {"formula": "AlGaAs2", "space_group": "P-4m2", "lattice_lengths_A": [3.996, 3.996, 5.672], "face": "(100)", "cells_in_the_ending": 1, "outer_planes_before_relaxing": "AlAs, GaAs at 2.0 Å", "on_the_relaxed_bare_face": "each element's outermost atom lies at a depth of 0.0 Å for As, 0.7 Å for Al and 2.2 Å for Ga", "note": "The lattice lengths are the unstrained crystal's, and the bare levels the strained film's.", "hse06_gap_eV": 1.75, "r2scan_rvv10_gap_without_spin_orbit_coupling_eV": 1.46, "spin_orbit_coupling_included": true, "bare_ionisation_energy_eV": 5.4, "bare_electron_affinity_eV": 3.65}, "fit": "1 cell of AlGaAs₂(100) on 1 of BaTiO₃(010), with [010] along [100], in 22.6 Å² and 59 atoms; the film is strained by +0.2% and −0.6% in the plane and +0.1% along its normal", "values": {"valence_offset_eV": 3.41, "conduction_offset_eV": 1.64, "work_of_separation_J_per_m2": 1.65, "shortest_distance_across_A": 1.81, "interface_dipole_eV": 1.82, "alignment": "staggered (type II), with the lower conduction edge in BaTiO₃ and the higher valence edge in AlGaAs₂"}, "standard_errors": {"valence_offset_eV": 0.2, "conduction_offset_eV": 0.2, "interface_dipole_eV": 0.2}, "definitions": {"valence_offset_eV": "The film's valence edge less the substrate's.", "conduction_offset_eV": "The film's conduction edge less the substrate's.", "work_of_separation_J_per_m2": "The energy to part the interface into two relaxed slabs, with the film still strained.", "shortest_distance_across_A": "The shortest distance between an atom of the substrate and one of the film.", "interface_dipole_eV": "How far joining raises the film's levels against the substrate's, from where a common vacuum level puts them.", "standard_errors": "Rough allowances for tied endings, a field in a slab, charge in r²SCAN's bands or a semimetal's gap on the k-mesh. They aren't statistical, and leave out the method's own error."}, "search": ["the learned potential PET-MAD, with D3's dispersion, relaxed 32 placings of 2 pairs of endings, and has a work of separation of 1.76 J/m² for this one", "BaTiO₃ ends, before relaxing and in one cell of its face, in O, BaTiO at 1.4 Å, O₂ at 2.8 Å (the cut goes through a plane of O₂, and leaves it partly filled, with O)", "AlGaAs₂ ends, before relaxing and in one cell of its face, in AlAs, GaAs at 2.0 Å", "AlGaAs₂'s indices are on its ordered cell's axes, and its (100) is the (110) face of its parent zincblende"], "other_endings": ["in the same DFT with AlGaAs₂ ending in GaAs, AlAs at 2.0 Å, which ranks 0.53 J/m² behind: valence offset +3.36 eV, conduction offset +1.59 eV, dipole +1.88 eV and work of separation 1.12 J/m², with a bare ionisation energy of 5.52 eV for AlGaAs₂ and Ga–O nearest across (its joined cell's furthest atom, of Ba, moved 0.25 Å; less sure, for charge in r²SCAN's own bands)"], "bonding": "shortest distance across 1.81 Å (Al–O, the film's atom first); contacts within 1.17 times their covalent radii and 0.7 Å of both atoms' shortest: Al–O 4.4 per nm² at 1.81 Å, As–Ba 4.4 per nm² at 3.24 Å", "structure": {"cell_A": [[3.972, 0.0, 0.0], [0.0, 5.683, 0.0], [0.0, 0.0, 57.6]], "symbols": "O Ba Ti O O O Ba Ti O O O Ba Ti O O O Ba Ti O O O Ba Ti O O O Ba Ti O O O Ba Ti O O Ga As Al As Ga As Al As Ga As Al As Ga As Al As Ga As Al As Ga As Al As", "substrate_atoms": 35, "positions_from_the_learned_potential_A": [[1.98, 1.42, 7.13], [0.0, 0.01, 8.19], [2.0, 2.63, 8.38], [3.97, 3.01, 8.29], [1.99, 1.51, 9.8], [1.98, 4.43, 9.68], [0.0, 2.85, 11.18], [1.99, 5.6, 11.12], [3.97, 0.06, 11.13], [1.99, 4.35, 12.54], [1.99, 1.51, 12.59], [0.0, 0.01, 13.98], [1.99, 2.78, 13.98], [0.0, 2.92, 13.98], [1.99, 1.51, 15.38], [1.99, 4.35, 15.42], [0.0, 2.85, 16.82], [1.99, 5.62, 16.82], [0.0, 0.08, 16.82], [1.99, 4.35, 18.21], [1.99, 1.51, 18.26], [0.0, 0.01, 19.65], [1.99, 2.78, 19.65], [0.0, 2.92, 19.65], [2.0, 1.51, 21.07], [1.99, 4.36, 21.17], [3.95, 2.89, 22.43], [1.92, 5.66, 22.51], [0.05, 0.1, 22.53], [2.03, 4.49, 24.03], [2.01, 1.55, 23.89], [3.96, 0.17, 25.54], [1.9, 2.84, 25.14], [0.06, 3.02, 25.17], [2.04, 1.77, 26.67], [0.08, 0.06, 49.76], [2.07, 1.23, 50.47], [2.07, 2.47, 48.33], [0.09, 3.89, 48.21], [0.09, 5.34, 46.21], [2.07, 1.1, 46.26], [2.07, 2.48, 44.24], [0.08, 3.9, 44.24], [0.08, 5.32, 42.23], [2.07, 1.07, 42.23], [2.07, 2.48, 40.23], [0.08, 3.9, 40.23], [0.08, 5.32, 38.23], [2.07, 1.07, 38.23], [2.07, 2.48, 36.23], [0.08, 3.9, 36.23], [0.08, 5.32, 34.23], [2.07, 1.07, 34.23], [2.07, 2.48, 32.21], [0.08, 3.91, 32.25], [0.09, 5.31, 30.23], [2.07, 1.07, 30.23], [2.08, 2.58, 28.29], [0.09, 4.0, 28.22]], "relaxed_positions_A": [[1.98, 1.42, 7.13], [0.0, 0.01, 8.19], [2.0, 2.63, 8.38], [3.97, 3.01, 8.29], [1.99, 1.51, 9.8], [1.98, 4.43, 9.68], [0.0, 2.85, 11.18], [1.99, 5.6, 11.12], [3.97, 0.06, 11.13], [1.99, 4.35, 12.54], [1.99, 1.51, 12.59], [0.0, 0.01, 13.98], [1.99, 2.78, 13.98], [0.0, 2.92, 13.98], [1.99, 1.51, 15.38], [1.99, 4.35, 15.42], [0.0, 2.85, 16.82], [1.99, 5.62, 16.82], [0.0, 0.08, 16.82], [1.99, 4.35, 18.21], [1.99, 1.51, 18.26], [0.0, 0.01, 19.65], [1.99, 2.78, 19.65], [0.0, 2.92, 19.65], [1.99, 1.52, 21.05], [1.99, 4.36, 21.14], [3.95, 2.89, 22.43], [1.92, 5.66, 22.51], [0.05, 0.09, 22.51], [2.02, 4.49, 24.02], [2.0, 1.55, 23.88], [3.95, 0.16, 25.54], [1.91, 2.83, 25.14], [0.05, 3.0, 25.13], [2.04, 1.74, 26.66], [0.1, 0.07, 49.76], [2.08, 1.24, 50.46], [2.09, 2.48, 48.33], [0.1, 3.9, 48.21], [0.1, 5.35, 46.21], [2.09, 1.11, 46.26], [2.08, 2.49, 44.23], [0.1, 3.91, 44.23], [0.09, 5.33, 42.23], [2.08, 1.09, 42.23], [2.08, 2.49, 40.23], [0.1, 3.91, 40.23], [0.09, 5.33, 38.23], [2.08, 1.09, 38.23], [2.08, 2.49, 36.23], [0.1, 3.91, 36.23], [0.09, 5.33, 34.23], [2.08, 1.09, 34.23], [2.08, 2.49, 32.21], [0.1, 3.92, 32.24], [0.1, 5.31, 30.22], [2.09, 1.07, 30.22], [2.08, 2.56, 28.27], [0.1, 3.99, 28.2]], "largest_force_eV_per_A": 0.028}, "notes_on_the_results": {"warnings": ["The slab of BaTiO₃ carries a field, by which its levels are put 0.15 eV lower at the interface than in its middle. The values are less sure for that.", "BaTiO₃'s bare levels, and so the dipole, are those of its partly filled plane, and may be far from a real surface's. So may the line-up, where the crystals hardly bond.", "In r²SCAN's narrower gaps the two crystals' bands overlap, so charge that passes between them may make the offsets too small."]}, "run_times": ["structure search with the learned potential PET-MAD and D3 (59 atoms): 204 s on 16 vCPUs (AMD EPYC).", "r²SCAN+rVV10 potentials and edges of a bulk crystal in our DFT code, 2 runs (4 to 5 atoms): 7 to 17 s each on 16 vCPUs (Intel Xeon).", "HSE06 band edges of a bulk crystal in our DFT code, 2 runs (4 to 5 atoms): 9 to 19 s each on 16 vCPUs (AMD EPYC, Intel Xeon).", "r²SCAN+rVV10 relaxation of a slab in our DFT code, 5 runs (24 to 59 atoms): 23 to 169 s each on 16 vCPUs (AMD EPYC).", "r²SCAN+rVV10 single point of a slab in our DFT code, 5 runs (24 to 59 atoms): 19 to 83 s each on 16 vCPUs (AMD EPYC, Intel Xeon)."]}